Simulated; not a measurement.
{"material": "R32 Ni₃S₂(10-11) on Pm-3m KMgH₃(100)", "family": "metals on semiconductors and insulators", "design": {"substrate": "KMgH3", "film": "Ni3S2", "fit": 1}, "method": "One abrupt interface between two stoichiometric slabs in vacuum, at 0 K, with the film strained to the substrate. Indices are on the axes of each space group's standard setting. Each crystal was relaxed beforehand in r²SCAN+rVV10 in VASP. The learned potential PET-MAD ranked its faces and endings, and with D3 chose the arrangement, and but for magnetic metals and some other magnets set the film's thinning and inner displacements and each slab's far face, which DFT holds as they are. r²SCAN+rVV10 in our DFT code (PAW, 480 eV, dipole correction) relaxed up to 6 Å on each side of the interface, and the same atoms of each slab alone, for up to three pairs of endings. The values are those of the pair with the highest work of separation less the cost of its two cuts, which is the potential's less what the bare slabs gain in DFT. A further search with PET-MAD and D3 then tried KMgH₃(100) with further neutral cuts. Its best pair of endings was relaxed in the same way, with its next if that was within 0.5 J/m², unless the potential put them over 1.5 J/m² behind the first search's best. They're ranked against single points of the first search's leading pair on that build, whose relaxed bare film they use where they share it. In that ranking the cuts' costs are from the bare slabs' DFT energies. Any lead of under 0.4 J/m² then counts as a tie, as does one against a further pair that rests on the cost of a slab whose two faces are unlike. Band edges are those of the unstrained bulk crystals in HSE06, plus any spin–orbit shift, lined up by the atoms' potentials in each slab's middle, and followed to the interface along any field there.", "check_against_measurements": {"summary": "The barriers were compared with published measurements on 249 pairs, whatever face was measured and with a pair's two barriers related by its measured gap, and were 0.45 eV off for electrons and 0.53 for holes (root mean square), with the largest misses on wide gaps. Their differences between two substrates under one metal beat predicting none, though for electrons only narrowly without the gaps of over 5 eV, but those between two metals on one substrate didn't: they were 0.44 eV off against 0.38, though 70% of those measured at 0.2 eV or more had the right sign. The works were compared with those of 62 pairs, mostly from liquid drops on ceramics or glass and then raised by 28% (the median by which the solid metals' calculated surface energies exceed their liquids' measured surface tensions), and were 0.76 J/m² too high on average, most of all on nitrides, SiC and diamond, and their differences were worse than predicting none (1.04 against 0.54 J/m²). The dipole is unchecked. Where two metals' barriers were calculated to differ by 0.65 eV or more, the measured difference was typically a third of that, so a ranking of metals is the calculation's, and may not hold in real contacts. The 25 electron barriers that were calculated at 0.6 eV or less, with 1.5 eV or more for holes, were 0.5 eV too low on average. About a fifth of the library was added after this comparison: most of its magnets, ordered alloys and semimetals, every crystal of over 24 atoms, and those with Pr, Nd or a noble gas. Eleven electron barriers with those metals, seven of them Cr's, were then 0.77 eV off, or 0.43 without Cr on BN, which was 2.2 eV too low. Three more were stopped unfinished.", "properties": {"electron barrier": {"bar": "missed, with an error in a change of substrate of 0.63 eV, against a bar of 0.40 and 1.31 for predicting no change", "least_change_taken_as_resolved": "0.65 eV"}, "hole barrier": {"bar": "missed, with an error in a change of substrate of 0.80 eV, against a bar of 0.40 and 1.71 for predicting no change", "least_change_taken_as_resolved": "0.8 eV"}}, "failed": {"a barrier's change between two metals on one substrate": "an error of 0.44 eV, against a bar of 0.40 and 0.38 for predicting no change", "work of separation": "an error in a change of 1.04 J/m², against a bar of 0.45 and 0.54 for predicting no change"}}, "known_limit": "Against measurements of liquid metals on crystals with a gap, this method's works of separation did worse than predicting no change. They are those of ideal, clean faces, and can be many times the measured ones, above all on diamond, SiC and nitrides.", "warnings": ["Nothing tests how far the two crystals would react in time, or whether this interface could be grown. Other faces, endings or oxygen contents can give very different values."], "caution": "Some of these results are doubtful; see the notes after them.", "substrate": {"formula": "KMgH3", "space_group": "Pm-3m", "lattice_lengths_A": [3.974, 3.974, 3.974], "face": "(100)", "cells_in_the_ending": 2, "outer_planes_before_relaxing": "Mg₂H₄, K₂H₂ at 2.0 Å", "on_the_relaxed_bare_face": "each element's outermost atom lies at a depth of 0.0 Å for H, 0.1 Å for Mg and 2.0 Å for K", "hse06_gap_eV": 3.62, "r2scan_rvv10_gap_without_spin_orbit_coupling_eV": 3.22, "spin_orbit_coupling_included": false, "bare_ionisation_energy_eV": 5.25, "bare_electron_affinity_eV": 1.63}, "film": {"formula": "Ni3S2", "space_group": "R32", "lattice_lengths_A": [5.659, 5.659, 7.032], "face": "(10-11)", "cells_in_the_ending": 1, "outer_planes_before_relaxing": "NiS, Ni at 1.0 Å, NiS at 2.0 Å", "on_the_relaxed_bare_face": "each element's outermost atom lies at a depth of 0.0 Å for S and 0.2 Å for Ni", "note": "The lattice lengths are the unstrained crystal's, and the bare levels the strained film's.", "bare_work_function_eV": 4.7}, "fit": "2 cells of Ni₃S₂(10-11) on 2 of KMgH₃(100), with [10-1-2] along [011], in 31.6 Å² and 80 atoms; the film is strained by −0.7% and −1.7% in the plane and +1.3% along its normal", "values": {"electron_barrier_eV": 1.68, "hole_barrier_eV": 1.93, "work_of_separation_J_per_m2": 1.15, "shortest_distance_across_A": 1.6, "interface_dipole_eV": 1.39}, "standard_errors": {"work_of_separation_J_per_m2": 0.18, "electron_barrier_eV": 0.43, "hole_barrier_eV": 0.43, "interface_dipole_eV": 1.16, "shortest_distance_across_A": 0.08}, "definitions": {"electron_barrier_eV": "The substrate's conduction edge less the Fermi level.", "hole_barrier_eV": "The Fermi level less the substrate's valence edge.", "work_of_separation_J_per_m2": "The energy to part the interface into two relaxed slabs, with the film still strained.", "shortest_distance_across_A": "The shortest distance between an atom of the substrate and one of the film.", "interface_dipole_eV": "How far joining raises the film's levels against the substrate's, from where a common vacuum level puts them.", "standard_errors": "Rough allowances for tied endings, a field in a slab, charge in r²SCAN's bands or a semimetal's gap on the k-mesh. They aren't statistical, and leave out the method's own error."}, "search": ["the learned potential PET-MAD, with D3's dispersion, relaxed 32 placings in its first search and 32 more in its further one, and has a work of separation of 1.24 J/m² for the reported placing", "KMgH₃ ends, before relaxing and in 2 cells of its face, in Mg₂H₄, K₂H₂ at 2.0 Å", "Ni₃S₂ ends, before relaxing and in one cell of its face, in NiS, Ni at 1.0 Å, NiS at 2.0 Å", "Ni₃S₂ is chiral, and the search may have laid it in either hand"], "other_endings": ["in the same DFT with KMgH₃ ending in K₂H₂, Mg₂H₄ at 2.0 Å, which ranks 0.37 J/m² behind: electron barrier 0.83 eV, hole barrier 2.78 eV, dipole +3.71 eV and work of separation 0.78 J/m², with a bare ionisation energy of 3.78 eV for KMgH₃ and Ni–H nearest across (its joined cell's furthest atom, of H, moved 0.27 Å)", "in the same functional, on the earlier build, with KMgH₃ ending in KH, Mg₂H₄ at 2.0 Å, which ranks 0.60 J/m² behind: electron barrier 1.25 eV, hole barrier 2.37 eV, dipole +2.78 eV and work of separation 0.77 J/m², with a bare ionisation energy of 4.29 eV for KMgH₃ and Ni–H nearest across (its joined cell's furthest atom, of Ni, moved 1.13 Å)"], "bonding": "shortest distance across 1.60 Å (Ni–H, the film's atom first); contacts within 1.17 times their covalent radii and 0.7 Å of both atoms' shortest: Ni–H 6.3 per nm² at 1.60 Å", "structure": {"cell_A": [[3.974, 3.974, 0.0], [-3.974, 3.974, 0.0], [0.0, 0.0, 43.2]], "symbols": "K H K H Mg H H Mg H H K H K H Mg H H Mg H H K H K H Mg H H Mg H H K H K H Mg H H Mg H H K H K H Mg H H Mg H H Ni S Ni S Ni Ni S Ni S Ni Ni S Ni S Ni Ni S Ni S Ni Ni S Ni S Ni Ni S Ni S Ni", "substrate_atoms": 50, "positions_from_the_learned_potential_A": [[-0.0, 7.94, 6.62], [-1.99, 5.95, 6.58], [0.0, 3.97, 6.62], [1.98, 5.95, 6.58], [-1.99, 5.96, 8.55], [-0.0, 5.96, 8.57], [1.98, 3.97, 8.57], [1.98, 5.96, 8.55], [-0.0, 1.99, 8.58], [-1.99, 3.97, 8.57], [3.97, 3.97, 10.54], [-1.99, 5.96, 10.54], [-0.0, 3.97, 10.54], [1.98, 5.96, 10.55], [1.99, 1.99, 12.52], [0.0, 5.96, 12.52], [1.99, 3.97, 12.52], [-1.99, 1.99, 12.52], [0.0, 1.99, 12.52], [-1.99, 3.97, 12.52], [0.0, 0.0, 14.5], [1.99, 1.99, 14.5], [0.0, 3.97, 14.5], [-1.99, 1.99, 14.5], [1.99, 1.99, 16.49], [0.0, 5.96, 16.49], [1.99, 3.97, 16.49], [-1.99, 1.99, 16.49], [0.0, 1.99, 16.49], [-1.99, 3.97, 16.49], [0.0, 0.0, 18.48], [1.99, 1.99, 18.48], [0.0, 3.97, 18.48], [-1.99, 1.99, 18.48], [1.98, 1.99, 20.44], [-0.0, 5.96, 20.46], [1.99, 3.98, 20.45], [1.99, 5.96, 20.44], [-0.0, 1.99, 20.46], [-1.98, 3.98, 20.45], [-3.96, 3.98, 22.39], [1.97, 1.99, 22.43], [0.01, 3.98, 22.39], [1.97, 5.96, 22.43], [2.0, 2.0, 24.42], [-0.04, 5.89, 24.72], [2.04, 3.98, 24.05], [-1.98, 2.0, 24.42], [-0.04, 1.92, 24.72], [-1.93, 3.98, 24.05], [1.04, 2.66, 36.5], [-0.96, 5.79, 36.62], [-1.01, 3.81, 35.61], [-3.0, 3.78, 34.56], [-0.05, 5.75, 34.51], [1.01, 2.83, 32.55], [-0.99, 5.81, 32.52], [-0.99, 3.85, 31.52], [-2.96, 3.84, 30.51], [0.04, 5.82, 30.48], [1.06, 2.89, 28.5], [-0.92, 5.88, 28.45], [-0.94, 3.93, 27.44], [-2.92, 3.91, 26.53], [0.11, 1.93, 26.31], [1.04, 6.64, 36.5], [-0.96, 1.82, 36.62], [2.97, 3.81, 35.61], [0.98, 3.78, 34.56], [-0.05, 1.78, 34.51], [1.01, 6.8, 32.55], [-0.99, 1.84, 32.52], [2.98, 3.85, 31.52], [1.02, 3.84, 30.51], [0.04, 1.85, 30.48], [1.06, 6.86, 28.5], [-0.92, 1.91, 28.45], [3.04, 3.93, 27.44], [1.05, 3.91, 26.53], [0.11, 5.9, 26.31]], "relaxed_positions_A": [[-0.0, 7.94, 6.62], [-1.99, 5.95, 6.58], [0.0, 3.97, 6.62], [1.98, 5.95, 6.58], [-1.99, 5.96, 8.55], [-0.0, 5.96, 8.57], [1.98, 3.97, 8.57], [1.98, 5.96, 8.55], [-0.0, 1.99, 8.58], [-1.99, 3.97, 8.57], [3.97, 3.97, 10.54], [-1.99, 5.96, 10.54], [-0.0, 3.97, 10.54], [1.98, 5.96, 10.55], [1.99, 1.99, 12.52], [0.0, 5.96, 12.52], [1.99, 3.97, 12.52], [-1.99, 1.99, 12.52], [0.0, 1.99, 12.52], [-1.99, 3.97, 12.52], [0.0, 0.0, 14.5], [1.99, 1.99, 14.5], [0.0, 3.97, 14.5], [-1.99, 1.99, 14.5], [1.99, 1.99, 16.49], [0.0, 5.96, 16.49], [1.99, 3.97, 16.49], [-1.99, 1.99, 16.49], [0.0, 1.99, 16.49], [-1.99, 3.97, 16.49], [0.0, 0.0, 18.48], [1.99, 1.99, 18.48], [0.0, 3.97, 18.48], [-1.99, 1.99, 18.48], [1.98, 1.99, 20.45], [-0.0, 5.96, 20.46], [1.98, 3.98, 20.44], [1.98, 5.96, 20.45], [-0.0, 1.99, 20.46], [-1.99, 3.98, 20.44], [-3.97, 3.98, 22.4], [1.97, 1.99, 22.43], [-0.0, 3.98, 22.4], [1.97, 5.97, 22.43], [1.98, 2.01, 24.44], [-0.07, 5.89, 24.8], [2.03, 3.98, 24.09], [-1.99, 2.01, 24.44], [-0.07, 1.91, 24.8], [-1.95, 3.98, 24.09], [1.06, 2.66, 36.54], [-0.93, 5.78, 36.66], [-0.98, 3.8, 35.65], [-2.97, 3.77, 34.6], [-0.02, 5.75, 34.55], [1.04, 2.82, 32.59], [-0.96, 5.8, 32.56], [-0.96, 3.84, 31.56], [-2.93, 3.84, 30.56], [0.05, 5.81, 30.52], [1.07, 2.89, 28.55], [-0.91, 5.88, 28.5], [-0.93, 3.92, 27.49], [-2.91, 3.9, 26.58], [0.13, 1.92, 26.38], [1.06, 6.63, 36.54], [-0.93, 1.81, 36.66], [2.99, 3.8, 35.65], [1.0, 3.77, 34.6], [-0.02, 1.77, 34.55], [1.04, 6.8, 32.59], [-0.96, 1.83, 32.56], [3.01, 3.84, 31.56], [1.04, 3.84, 30.56], [0.05, 1.84, 30.52], [1.07, 6.86, 28.55], [-0.91, 1.91, 28.5], [3.04, 3.92, 27.49], [1.06, 3.9, 26.58], [0.13, 5.89, 26.38]], "largest_force_eV_per_A": 0.013}, "notes_on_the_results": {"warnings": ["Another arrangement ties with the reported one, so its values could have come first.", "The comparison with measurements was made on an earlier build than this pair's runs, and wasn't repeated on theirs."]}, "run_times": ["structure search with the learned potential PET-MAD and D3 (80 atoms): 139 s on 16 vCPUs (Intel Xeon).", "r²SCAN+rVV10 potentials and edges of a bulk crystal in our DFT code (5 atoms): 7 s on 16 vCPUs (AMD EPYC).", "HSE06 band edges of a bulk crystal in our DFT code (5 atoms): 4 s on 16 vCPUs (Intel Xeon).", "r²SCAN+rVV10 relaxation of a slab in our DFT code, 3 runs (30 to 80 atoms): 52 to 143 s each on 16 vCPUs (Intel Xeon).", "r²SCAN+rVV10 single point of a slab in our DFT code, 3 runs (30 to 80 atoms): 59 to 110 s each on 16 vCPUs (Intel Xeon).", "structure search with the learned potential PET-MAD and D3 (80 atoms): 149 s on 16 vCPUs (Intel Xeon).", "r²SCAN+rVV10 single point of a slab in our DFT code, 7 runs (30 to 80 atoms): 70 to 318 s each on 8 vCPUs (AMD EPYC, Intel Xeon).", "potentials and band edges of a bulk crystal in our DFT code, in r²SCAN+rVV10 (5 atoms): 6 s on 16 vCPUs (AMD EPYC).", "r²SCAN+rVV10 relaxation of a slab in our DFT code, 2 runs (80 atoms): 66 to 222 s each on 16 vCPUs (AMD EPYC).", "r²SCAN+rVV10 relaxation of a slab in our DFT code, 2 runs (50 atoms): 20 to 74 s each on 8 vCPUs (AMD EPYC, Intel Xeon).", "energies of bare slabs, with their faces cut and relaxed, in the learned potential PET-MAD with D3, 2 runs (50 atoms): 39 to 44 s each on 4 vCPUs (Intel Xeon).", "HSE06 band edges of KMgH₃, at listed points and over the zone, in our DFT code (5 atoms): 9 s on 16 vCPUs (Intel Xeon)."]}